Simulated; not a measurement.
{"series": "Wet etching by HF₂⁻, with 2 further water molecules: Si(SiH₃)–SiH₃, with OH or F on the centre", "what_changes": "the number of F groups on the centre", "about": "These values are gathered from the members' own records, and the series may have further members that aren't given here. A pair of members is compared in the methods that have both. The methods disagree on it if two put it in opposite orders, each by more than any stated margin, and it's otherwise too close to tell if one is within that margin. Signs are counted likewise. A percentage is null where the mean size is within the margin. Agreement between methods doesn't show that they're right.", "quantities": [{"quantity": "the free-energy barrier at 25 °C, in kJ/mol, as the largest rise from the separate reactants, their complex or an intermediate", "methods_and_checks": ["Each cluster is a free molecule, whose name gives the bond that breaks after a dash, or as atoms 1 and 2 of its SMILES, and one step's rate isn't a film's etch rate. The functionals' values are def2-TZVPD single points by PySCF 2.15.1, in SMD water unless another continuum is named, on B3LYP-D4's structures, which a learned potential proposed, and with B3LYP-D4's vibrations. Any CCSD(T) is Psi4 1.11's DLPNO, with MP2's correction to the basis limit and ωB97M-V's solvation. The separate reactants are the cluster alone, and the etchant with its waters, each at 1 mol/L but for water, which is pure. Every method's barrier is along the path whose top is the lowest found by ωB97M-V, though it may start from a minimum beside that path, and every method's highest free energy is on that same path, which needn't be the lowest by the other methods. These calculations missed their check against measurements. ωB97M-V's barriers are 13 kJ/mol (17%) off on average for molecules in water, and order 49 of 53 clearly different pairs rightly, but its differences are about as far off as the measured ones are large. Against films' etch rates it's 27 kJ/mol (30%) off for Si, Ge and their compounds, and 44 (54%) too low for metals' oxides. It orders only 24 of 35 clear pairs of films rightly, and wrongly makes nitride faster than silica in dilute HF, and Ge slower than Si in H₂O₂."], "members": [{"member": "Si(SiH₃)(OH)₂–SiH₃", "note": "Associative.", "ωB97M-V": 61.1, "PBE0-D3(BJ)": 66.2, "r²SCAN-D4": 58.6, "LC-ωPBE-D3(BJ)": 84.9, "CCSD(T)": 70.7, "ωB97M-V in C-PCM": 56.9}, {"member": "Si(SiH₃)F₂–SiH₃", "note": "Associative. Its record lists a doubt.", "ωB97M-V": 63.7, "PBE0-D3(BJ)": 73.7, "r²SCAN-D4": 62.2, "LC-ωPBE-D3(BJ)": 88.4, "CCSD(T)": 75.5, "ωB97M-V in C-PCM": 63.4}], "agreement": {"margin": 4.0, "all methods": {"on_each_member's_sign": {"agree": 2, "disagree": 0}, "on_each_pair's_order": {"agree": 0, "disagree": 0, "too_close_to_tell": 1}}, "PBE0-D3(BJ) against ωB97M-V": {"on_each_member's_sign": {"agree": 2, "disagree": 0}, "on_each_pair's_order": {"agree": 0, "disagree": 0, "too_close_to_tell": 1}, "mean_difference": 7.55, "mean_absolute_difference_as_percent_of_the_mean_size": 12.1, "mean_absolute_difference_in_changes_between_members_as_percent_of_their_mean_size": null}, "r²SCAN-D4 against ωB97M-V": {"on_each_member's_sign": {"agree": 2, "disagree": 0}, "on_each_pair's_order": {"agree": 0, "disagree": 0, "too_close_to_tell": 1}, "mean_difference": -2.0, "mean_absolute_difference_as_percent_of_the_mean_size": 3.2, "mean_absolute_difference_in_changes_between_members_as_percent_of_their_mean_size": null}, "LC-ωPBE-D3(BJ) against ωB97M-V": {"on_each_member's_sign": {"agree": 2, "disagree": 0}, "on_each_pair's_order": {"agree": 0, "disagree": 0, "too_close_to_tell": 1}, "mean_difference": 24.3, "mean_absolute_difference_as_percent_of_the_mean_size": 38.9, "mean_absolute_difference_in_changes_between_members_as_percent_of_their_mean_size": null}, "CCSD(T) against ωB97M-V": {"on_each_member's_sign": {"agree": 2, "disagree": 0}, "on_each_pair's_order": {"agree": 0, "disagree": 0, "too_close_to_tell": 1}, "mean_difference": 10.7, "mean_absolute_difference_as_percent_of_the_mean_size": 17.1, "mean_absolute_difference_in_changes_between_members_as_percent_of_their_mean_size": null}, "ωB97M-V in C-PCM against ωB97M-V": {"on_each_member's_sign": {"agree": 2, "disagree": 0}, "on_each_pair's_order": {"agree": 0, "disagree": 0, "too_close_to_tell": 1}, "mean_difference": -2.25, "mean_absolute_difference_as_percent_of_the_mean_size": 3.6, "mean_absolute_difference_in_changes_between_members_as_percent_of_their_mean_size": null}}}, {"quantity": "the path's highest free energy above the separate reactants at 25 °C, in kJ/mol", "methods_and_checks": ["Each cluster is a free molecule, whose name gives the bond that breaks after a dash, or as atoms 1 and 2 of its SMILES, and one step's rate isn't a film's etch rate. The functionals' values are def2-TZVPD single points by PySCF 2.15.1, in SMD water unless another continuum is named, on B3LYP-D4's structures, which a learned potential proposed, and with B3LYP-D4's vibrations. Any CCSD(T) is Psi4 1.11's DLPNO, with MP2's correction to the basis limit and ωB97M-V's solvation. The separate reactants are the cluster alone, and the etchant with its waters, each at 1 mol/L but for water, which is pure. Every method's barrier is along the path whose top is the lowest found by ωB97M-V, though it may start from a minimum beside that path, and every method's highest free energy is on that same path, which needn't be the lowest by the other methods. These calculations missed their check against measurements. ωB97M-V's barriers are 13 kJ/mol (17%) off on average for molecules in water, and order 49 of 53 clearly different pairs rightly, but its differences are about as far off as the measured ones are large. Against films' etch rates it's 27 kJ/mol (30%) off for Si, Ge and their compounds, and 44 (54%) too low for metals' oxides. It orders only 24 of 35 clear pairs of films rightly, and wrongly makes nitride faster than silica in dilute HF, and Ge slower than Si in H₂O₂."], "members": [{"member": "Si(SiH₃)(OH)₂–SiH₃", "ωB97M-V": 61.1, "PBE0-D3(BJ)": 66.2, "r²SCAN-D4": 58.6, "LC-ωPBE-D3(BJ)": 84.9, "CCSD(T)": 70.7, "ωB97M-V in C-PCM": 56.9}, {"member": "Si(SiH₃)F₂–SiH₃", "ωB97M-V": 63.7, "PBE0-D3(BJ)": 73.7, "r²SCAN-D4": 62.2, "LC-ωPBE-D3(BJ)": 88.4, "CCSD(T)": 75.5, "ωB97M-V in C-PCM": 63.4}], "agreement": {"margin": 4.0, "all methods": {"on_each_member's_sign": {"agree": 2, "disagree": 0}, "on_each_pair's_order": {"agree": 0, "disagree": 0, "too_close_to_tell": 1}}, "PBE0-D3(BJ) against ωB97M-V": {"on_each_member's_sign": {"agree": 2, "disagree": 0}, "on_each_pair's_order": {"agree": 0, "disagree": 0, "too_close_to_tell": 1}, "mean_difference": 7.55, "mean_absolute_difference_as_percent_of_the_mean_size": 12.1, "mean_absolute_difference_in_changes_between_members_as_percent_of_their_mean_size": null}, "r²SCAN-D4 against ωB97M-V": {"on_each_member's_sign": {"agree": 2, "disagree": 0}, "on_each_pair's_order": {"agree": 0, "disagree": 0, "too_close_to_tell": 1}, "mean_difference": -2.0, "mean_absolute_difference_as_percent_of_the_mean_size": 3.2, "mean_absolute_difference_in_changes_between_members_as_percent_of_their_mean_size": null}, "LC-ωPBE-D3(BJ) against ωB97M-V": {"on_each_member's_sign": {"agree": 2, "disagree": 0}, "on_each_pair's_order": {"agree": 0, "disagree": 0, "too_close_to_tell": 1}, "mean_difference": 24.3, "mean_absolute_difference_as_percent_of_the_mean_size": 38.9, "mean_absolute_difference_in_changes_between_members_as_percent_of_their_mean_size": null}, "CCSD(T) against ωB97M-V": {"on_each_member's_sign": {"agree": 2, "disagree": 0}, "on_each_pair's_order": {"agree": 0, "disagree": 0, "too_close_to_tell": 1}, "mean_difference": 10.7, "mean_absolute_difference_as_percent_of_the_mean_size": 17.1, "mean_absolute_difference_in_changes_between_members_as_percent_of_their_mean_size": null}, "ωB97M-V in C-PCM against ωB97M-V": {"on_each_member's_sign": {"agree": 2, "disagree": 0}, "on_each_pair's_order": {"agree": 0, "disagree": 0, "too_close_to_tell": 1}, "mean_difference": -2.25, "mean_absolute_difference_as_percent_of_the_mean_size": 3.6, "mean_absolute_difference_in_changes_between_members_as_percent_of_their_mean_size": null}}}]}